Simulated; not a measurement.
{"property": "nucleation of a metal on a surface: a small cluster, flat against heaped", "metal": "Sn", "atoms": 3, "substrate": "W(110)", "series": ["Sn clusters on W(110), by the number of atoms", "Clusters of 3 atoms on W(110), by the metal", "Clusters of 3 Sn atoms, by the substrate"], "slab": "The slab was cut from the bulk crystal, and its lowest 48 atoms are held. Its cell has 96 atoms.", "method": "Plane-wave PAW DFT, with a dipole correction, a 3×3 k-mesh and 0.15 eV of Gaussian smearing, from which the energies are extrapolated to none. r²SCAN+rVV10 (cutoff 450 eV) chose the structures. RPBE (420 eV) and PBEsol (420 eV) relaxed those again wherever they give a value, with no wider search. Each of these has its own lattice constant. In the DFT code each final energy had a search for lower electronic states with collinear spins, which doesn't try every magnetic order. There is no spin–orbit, zero-point or thermal term, and no vibrations were calculated. The free atom is in each method's lowest state, which needn't be the real atom's.", "search": "The learned potentials PET-MAD-S v1.6.0 and PET-OMat-S v1.0.0 (with D3) relaxed 200 random, grown and altered starts, and any that split or came within 4.3 Å of its periodic image was dropped. r²SCAN+rVV10 at 450 eV on a 2×2 k-mesh shifted off Γ began to relax 10 of their low structures, and went on with 5, of which 1 had the full settings. A potential also chose some of the relaxations' steps, but every structure here ends on DFT's own forces (at most 0.06 eV/Å, or 0.08 in the other relaxed methods).", "definitions": "A cluster is heaped if an atom sits on top of others, or stands over 1.2 Å above one and clearly further from the slab, so an upright one counts. Any other is called flat, and can be tilted, puckered or even three-dimensional. Either may be a saddle. One under which a bond of the slab has parted counts apart, as reacted. Reactions, alloying and defects weren't searched for. But for their difference, the energies are of the lower of flat and heaped, and a positive binding is a gain.", "known_errors": "This method missed our own marks against measurements. In r²SCAN+rVV10, dimers' binding on metals had a median error of 47% (0.09 eV; always guessing the measured median gives 34%), too strong in 6 of 14, with the right sign in 10 of 11 changes over 0.1 eV. Lone atoms' binding, nearly all on metals, had a median error of 26% (0.53 eV; always guessing the measured median gives 15%), too strong in 21 of 26, with the right sign in 48 of 62 changes over 0.1 eV. Whether the flat cluster of six is the lower gave the observed wetting in 50 of 59 pairs, and wrongly said 'wets' in 9 and 'does not wet' in 0, while guessing that metals alone are wetted gets 50. No nitride, silica or passivated face was among these. A search of twice the effort from another seed, on 25 random pairs of this sort, ended over 0.1 eV lower for 8 of 129 structures and as much higher for 1 (by at most 1.2 eV, or 11% of that one's binding against free atoms). It found 6 forms that the first hadn't, and missed 3. With a denser mesh (and a metal one layer thicker) or a wider sheet, the binding per atom of 12 clusters of four against free atoms moved by at most 0.09 eV (2%). Heaped less flat moved by at most 0.11 eV (10% of its mean size), but for one case whose new search missed the lowest heap, by 2.0 eV.", "doubts": ["Some of these results are doubtful; see the notes after them."], "energies_eV": {"binding per atom, against lone adatoms": {"r²SCAN+rVV10": 0.14, "RPBE": 0.12, "PBEsol": 0.16}, "binding of the last atom, against a lone adatom": {"r²SCAN+rVV10": 0.18, "RPBE": 0.15, "PBEsol": 0.2}, "binding per atom, against free atoms": {"r²SCAN+rVV10": 4.83, "RPBE": 4.0, "PBEsol": 4.88}}, "agreement_on_the_sign": {"binding per atom, against lone adatoms": "all 3 methods agree"}, "forms_not_found": {"heaped": "Of the heaped structures that r²SCAN+rVV10 followed, 3 became flat."}, "structures_in_r²SCAN+rVV10": {"surface_cell_ang": [[10.95, -7.74], [7.3, 10.33]], "flat": {"shape": "planar", "raised_atoms": 0, "distances_between_neighbours_ang": [3.01, 3.01], "each_atom's_nearest_in_the_slab_ang": ["W 2.75, W 2.85, W 3.09", "W 2.75, W 2.85, W 3.09", "W 2.77, W 2.98"], "heights_over_the_clean_slab's_highest_atom_but_H_ang": [2.28, 2.28, 2.38], "largest_move_of_a_slab_atom_but_H_ang": 0.11, "bader_charge_e": -0.08, "atoms'_Hirshfeld_moments_muB": [0.0, 0.0, 0.0], "moment_of_the_cell_muB": 0.0, "work_function_eV": 4.88, "binding_within_the_cluster_lifted_off_and_frozen_eV": 4.47, "binding_of_that_frozen_cluster_to_the_slab_eV": 10.02, "distance_to_its_periodic_image_ang": 8.8, "atoms_from_its_middle_ang": ["Sn 2.26 -0.81 -0.03", "Sn -1.52 1.86 -0.03", "Sn -0.74 -1.05 0.07"], "nearest_slab_atoms_ang": ["W -0.56 3.07 -2.31", "W 3.08 0.50 -2.31", "W -1.56 -2.21 -2.31", "W 1.17 -2.20 -2.28", "W -2.46 0.37 -2.28", "W 0.35 0.50 -2.23", "W 3.95 -2.15 -2.26", "W -3.34 3.00 -2.26"]}}, "lone_adatom": {"binding_against_the_free_atom_eV": {"r²SCAN+rVV10": 4.69, "RPBE": 3.89, "PBEsol": 4.73}, "in_r²SCAN+rVV10": {"each_atom's_nearest_in_the_slab_ang": ["W 2.75, W 2.75, W 3.10, W 3.10"], "heights_over_the_clean_slab's_highest_atom_but_H_ang": [2.2], "largest_move_of_a_slab_atom_but_H_ang": 0.08, "bader_charge_e": -0.05, "atoms'_Hirshfeld_moments_muB": [0.0], "moment_of_the_cell_muB": 0.0, "work_function_eV": 4.93}}, "free_atom's_unpaired_electrons": {"r²SCAN+rVV10": 2.0, "RPBE": 2.0, "PBEsol": 2.0}, "clean_slab_in_r²SCAN+rVV10": {"work_function_eV": 4.98}, "other_runs": "Those of the lone adatom, the clean slab and the other references are in this pair's record of two atoms, and each smaller cluster's in its own.", "notes_on_the_results": {"doubts": ["The program questioned the state or energy of the free atom in PBEsol (fractionally_occupied_shell)."]}, "run_times": ["search for a cluster's structures on the learned potential PET-MAD-S v1.6.0 (99 atoms): 375 s on 8 vCPUs (AMD EPYC).", "search for a cluster's structures on the learned potential PET-OMat-S v1.0.0 (99 atoms): 394 s on 8 vCPUs (AMD EPYC).", "r²SCAN+rVV10 points of a first look at a cluster (first steps chosen on PET-MAD-S v1.6.0, corrected to them), in the DFT code, 6 runs (99 atoms): 170 to 402 s each on 8 vCPUs (AMD EPYC, AMD EPYC 9755, Intel Xeon).", "r²SCAN+rVV10 points of a first look at a cluster (first steps chosen on PET-OMat-S v1.0.0, corrected to them), in the DFT code, 4 runs (99 atoms): 183 to 370 s each on 8 vCPUs (AMD EPYC, Intel Xeon).", "r²SCAN+rVV10 points that relax a cluster (first steps chosen on PET-OMat-S v1.0.0, corrected to them), in the DFT code, 2 runs (99 atoms): 152 to 2,074 s each on 8 vCPUs (AMD EPYC 9755).", "r²SCAN+rVV10 points that relax a cluster (first steps chosen on PET-MAD-S v1.6.0, corrected to them), in the DFT code, 2 runs (99 atoms): 474 to 660 s each on 8 vCPUs (AMD EPYC).", "r²SCAN+rVV10 points that relax a cluster, with the search for lower states (first steps chosen on PET-OMat-S v1.0.0, corrected to them), in the DFT code (99 atoms): 1,030 s on 32 vCPUs (Intel Xeon).", "RPBE points that relax a cluster, with the search for lower states (first steps chosen on PET-OMat-S v1.0.0, corrected to them), in the DFT code (99 atoms): 474 s on 32 vCPUs (AMD EPYC 9755).", "PBEsol points that relax a cluster, with the search for lower states (first steps chosen on PET-OMat-S v1.0.0, corrected to them), in the DFT code (99 atoms): 265 s on 32 vCPUs (AMD EPYC 9755).", "r²SCAN+rVV10 single points of a cluster lifted off its slab, with the search for lower states, in the DFT code (3 atoms): 130 s on 8 vCPUs (AMD EPYC 9755)."]}